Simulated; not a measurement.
{"property": "how strain changes a point defect's energies", "host": "fluorite-type CaF2", "formula": "CaF2", "defect": "Y on a site of Ca", "symbol": "Y_Ca", "method": "Plane-wave PAW DFT, in a supercell of 120 sites with one k-point away from Γ, Gaussian smearing of 0.01 eV and no symmetry, at 0 K and without vibrations, dispersion or spin–orbit coupling. Each charge starts from its own lowest site, structure and spin, which a search of many sites, rebonded shapes and random moves had found in r²SCAN and HSE06, without strain and with an older build. HSE06 relaxed the atoms to 0.005 eV/Å without strain, and to 0.01 at each strain of the series. DD-r²SCAN and r²SCAN each moved the atoms again, without strain. Each method has its own lattice and elastic constants, and its cutoff's middle is 510 eV in HSE06, 570 eV in DD-r²SCAN and 570 eV in r²SCAN. DD-r²SCAN is a dielectric-dependent global hybrid on r²SCAN, whose 45.6% of exact exchange is the inverse of r²SCAN's optical permittivity. G₀W₀ gives only the slope of the host's gap, on r²SCAN's orbitals and lattice and among 4×4×4 k-points. Each relaxed cell was searched for lower electronic states. A strained one starts from the unstrained structure and magnetic order, so another form may come lower under strain. Dipoles come from the stress less the perfect supercell's, averaged over the defect's own symmetry. Charged formation energies have Kumagai and Oba's correction, with r²SCAN's static permittivity and its slope in the strain. Their dipoles take the band edge's own slope, in place of the program's estimated offset.", "known_error": "Against measurements, and as a share of their mean size, HSE06 missed the volumes of 12 dopants in Si, Ge, GaAs and diamond by 20% on average, the pressure shifts of 16 levels in Si, Ge, GaAs and InP by 19%, and the traceless dipoles of 6 defects in Si and diamond by 26%, with every clear sign right. Most of those levels' shifts are largely the band's own. No other host was checked, and so no oxide or nitride.", "definitions": "Strain and stress are positive in tension. The conventional cell's a lies along x and its b in the plane of x and y, and tensors are listed as xx, yy, zz, yz, xz and xy. The elastic dipole is minus the formation energy's slope in the strain, with the atoms' chemical potentials fixed. The relaxation volume is that energy's slope in the pressure, where 1 Å³ is 6.24 meV/GPa. It's the crystal's change of volume at a fixed number of sites. An atom's listed neighbours are only its nearest, and may leave out bonds that are over about a tenth longer. A charged defect's values depend on where its electrons go, and have the Fermi level tied to the valence band's top unless they name the conduction band. Where a strain splits either edge, dipoles and slopes take its mean, while the series takes the highest valence state and the lowest conduction one. Under biaxial strain the crystal is a film on the named plane with a free face, and under uniaxial stress a bar along the named direction with free sides, both by linear elasticity.", "notes": ["By the search it can also take the charge -1, at which it wasn't strained."], "host_crystal": {"space_group": "Fm-3m", "a_b_c_Å": {"HSE06": [5.468, 5.468, 5.468], "DD-r²SCAN": [5.404, 5.404, 5.404], "r²SCAN": [5.438, 5.438, 5.438]}, "volume_per_atom_Å3": {"HSE06": 13.62, "DD-r²SCAN": 13.15, "r²SCAN": 13.4}, "bulk_modulus_GPa": {"HSE06": 83, "DD-r²SCAN": 95, "r²SCAN": 89}, "elastic_constants_in_HSE06_GPa": {"C11": 165, "C12": 43, "C44": 32}, "band_gap_eV": {"HSE06": 9.34, "DD-r²SCAN": 12.89, "r²SCAN": 8.03}, "gap_under_pressure_meV_per_GPa": {"HSE06": 76.0, "DD-r²SCAN": 70.9, "r²SCAN": 67.1, "G₀W₀": 65.9}, "dipole_to_add_per_unit_charge_for_the_conduction_band_in_HSE06_eV": [6.3, 6.3, 6.3, 0.0, 0.0, 0.0]}, "states": [{"charge": 1, "net_spin_μB": 0, "structure_in_HSE06": {"point_group_within_0.1_Å": "m-3m", "in_words": "One Y has 8 F at 2.28 Å, and lies on a site of Ca, which in the perfect crystal has 8 neighbours at a mean 2.37 Å.", "nearest_atoms_Å": ["Y 0.00 0.00 0.00", "F 1.31 1.32 1.32", "F -1.32 1.31 1.31", "F -1.31 -1.32 -1.32", "F -1.31 1.31 -1.32", "F 1.31 1.32 -1.31", "F -1.31 -1.32 1.31", "F 1.31 -1.31 1.32", "F 1.32 -1.31 -1.31"]}, "Bader_charges_and_volumes_in_HSE06": "Y +2.44 e and 11.8 Å³; the perfect host's Ca +1.71 e and 11.4 Å³; the perfect host's F -0.86 e and 14.6 Å³", "elastic_dipole_eV": {"HSE06": [-0.2, -0.2, -0.2, 0.0, 0.0, 0.0], "DD-r²SCAN": [0.0, 0.0, 0.0, 0.0, 0.0, 0.0], "r²SCAN": [0.1, 0.1, 0.1, 0.0, 0.0, 0.0]}, "relaxation_volume_Å3": {"HSE06": -0.5, "DD-r²SCAN": 0.0, "r²SCAN": 0.2}, "relaxation_volume_with_the_Fermi_level_at_the_conduction_band_Å3": {"HSE06": 11.7, "DD-r²SCAN": 11.3, "r²SCAN": 10.9}, "slopes_of_the_formation_energy": {"meV_per_%_of_biaxial_strain": {"(0 0 1)": {"HSE06": 4, "DD-r²SCAN": 0, "r²SCAN": -1}}, "meV_per_%_of_strain_under_uniaxial_stress": {"[1 1 0]": {"HSE06": 1, "DD-r²SCAN": 0, "r²SCAN": 0}}}}], "agreement_of_the_methods": "Each of the defect's volumes and slopes has 3 methods. Of the 1 that aren't close to zero, they agree on every sign, and their range is a median 7% of the largest size.", "series_in_HSE06": {"hydrostatic_pressure": {"volume_change_%": [-1.5, 0.0, 1.5], "pressure_GPa": [1.3, 0.0, -1.21], "band_gap_eV": [9.437, 9.341, 9.246], "charge_+1": {"change_in_formation_energy_meV": [-3, 0, 4], "the_same_at_the_conduction_band_meV": [93, 0, -90], "mean_distance_from_Y_to_its_8_nearest_F_Å": [2.271, 2.279, 2.286]}}, "biaxial_strain_on_(0 0 1)": {"strain_%": [-2.0, -1.0, 0.0, 1.0, 2.0], "stress_GPa": [-3.94, -1.91, 0.0, 1.8, 3.49], "volume_change_per_unit_strain": 1.48, "band_gap_eV": [9.45, 9.402, 9.341, 9.188, 9.03], "rise_of_the_valence_top_beyond_its_mean_slope_meV": [63, 29, 0, 56, 113], "charge_+1": {"change_in_formation_energy_meV": [60, 27, 0, 60, 124], "the_same_at_the_conduction_band_meV": [169, 88, 0, -92, -186], "mean_distance_from_Y_to_its_8_nearest_F_Å": [2.264, 2.272, 2.279, 2.286, 2.294]}}, "uniaxial_stress_along_[1 1 0]": {"strain_%": [-1.0, 0.0, 1.0], "stress_GPa": [-0.98, 0.0, 0.94], "volume_change_per_unit_strain": 0.38, "band_gap_eV": [9.358, 9.341, 9.302], "rise_of_the_valence_top_beyond_its_mean_slope_meV": [7, 0, 14], "charge_+1": {"change_in_formation_energy_meV": [6, 0, 15], "the_same_at_the_conduction_band_meV": [24, 0, -24], "mean_distance_from_Y_to_its_8_nearest_F_Å": [2.277, 2.279, 2.281]}}}, "run_times": ["HSE06 relaxation and search for lower states of the perfect supercell, in the DFT code (120 atoms): 22 s on one H200.", "HSE06 relaxation and search for lower states, in the DFT code (120 atoms): 24 s on one H100.", "HSE06 relaxations and searches for lower states under strain of the perfect supercell, in the DFT code, 3 runs (120 atoms): 42 to 56 s each on one H200.", "HSE06 relaxations and searches for lower states under strain, in the DFT code (120 atoms): 192 s on one H100.", "DD-r²SCAN relaxation and search for lower states of the perfect supercell, in the DFT code (120 atoms): 37 s on one H200.", "DD-r²SCAN relaxation and search for lower states, in the DFT code (120 atoms): 34 s on one H100.", "r²SCAN relaxation and search for lower states of the perfect supercell, in the DFT code (120 atoms): 142 s on 8 vCPUs (AMD EPYC).", "r²SCAN relaxation and search for lower states, in the DFT code (120 atoms): 262 s on 8 vCPUs (Intel Xeon)."]}